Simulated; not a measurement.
{"formula": "Sr7Al3N2", "space_group": "Cmmm", "property": "magnetic ground state among collinear orders", "method": {"name": "r²SCAN", "program": "dft", "known_error": "On metals with no moment on V to Ni or in an f shell in our tests, it told rightly whether a magnet has a net moment or is an antiferromagnet in 4 of 7, gave moments to 7 of 18 that have no magnetic order, and made weak magnets' moments several times too large. Its competing phases and elements may have used any of our builds. Put on one zero, their energies agreed within 0.13 meV per atom in nine of ten, but about one magnetic run in fifty ended in another state."}, "notes": ["The moments are spins alone, and a site's is that within a sphere whose radius is about 0.4 of its atom's shortest bond.", "A label such as Al1 counts that element's sites, in the structure's order.", "r²SCAN can give a metal moments that are too large, or that the real one lacks, and can choose the wrong order."], "caution": "Some of these results are doubtful; see the notes after them.", "values": {"magnetic_order": "antiferromagnetic", "kind_of_order_is_decided_in_this_method": true, "net_moment_μB_per_formula_unit": 0.0, "site_moments_μB": {"Al1": [0.43, -0.43]}, "list_of_orders": [{"order": "the ground state's order (spins opposed in all of the Al1–Al1 pairs at 5.09 Å and half at 13.25 Å)", "energy_meV_per_magnetic_atom": -16.6}, {"order": "parallel spins (0.2 μB on Al)", "energy_meV_per_magnetic_atom": 0}, {"order": "spins opposed in none of the Al1–Al1 pairs at 5.09 Å and all at 13.25 Å (0.2 μB on Al)", "energy_meV_per_magnetic_atom": 5.4}, {"order": "no moments", "energy_meV_per_magnetic_atom": 14.1}]}, "structure": {"cell": {"a": 5.069, "b": 25.958, "c": 5.332}, "sites": [["Sr", "2a", 0, 0, 0], ["Sr", "4i", 0, 0.1985, 0], ["Sr", "4i", 0, 0.4021, 0], ["Sr", "4j", 0, 0.1037, 0.5], ["Al", "2c", 0.5, 0, 0.5], ["Al", "4j", 0, 0.2808, 0.5], ["N", "4i", 0, 0.104, 0]], "relaxed_in": "r²SCAN", "starting_structure": "a guess, made by putting other elements into a structure that a learned potential had relaxed, and scaling its cell"}, "ground_state": {"method": "r²SCAN", "program": "dft", "energy_above_hull_meV_per_atom": 182}, "notes_on_the_results": {"notes": ["By their coarse meshes of k-points, the list's energies can be several meV off.", "Spins are opposed in all of the Al1–Al1 pairs at 5.07 Å and in none at 5.33 Å. The spins form alternating (110) layers, 5.0 Å apart.", "This is the lowest state found from seven collinear starts. The list's distances and energies, per magnetic atom, are from rougher runs with fewer k-points, on the structure relaxed from parallel spins. With the two compared states relaxed and with the full k-points, this state lies 27 meV per magnetic atom below parallel spins. The atoms that count as magnetic here are 1/3 of the Al.", "In its magnetic order, a distortion shifts atoms by up to 0.01 Å, which is averaged out in the structure that is given."]}}